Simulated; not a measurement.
{"material": "P-3m1 AgScSe₂(10-10) on I4/mmm Bi₂O₂Te(101)", "family": "junctions of semiconductors and insulators", "design": {"substrate": "Bi2O2Te", "film": "AgScSe2", "fit": 1}, "method": "One abrupt interface between two stoichiometric slabs in vacuum, at 0 K, with the film strained to the substrate. Indices are on the axes of each space group's standard setting. Each crystal was relaxed beforehand in r²SCAN+rVV10 in VASP. The learned potential PET-MAD ranked its faces and endings, and with D3 chose the arrangement, and but for magnetic metals and some other magnets set the film's thinning and inner displacements and each slab's far face, which DFT holds as they are. r²SCAN+rVV10 in our DFT code (PAW, 480 eV, dipole correction) relaxed up to 6 Å on each side of the interface, and the same atoms of each slab alone, for up to three pairs of endings. The values are those of the pair with the highest work of separation less the cost of its two cuts, which is the potential's less what the bare slabs gain in DFT. Band edges are those of the unstrained bulk crystals in HSE06, plus any spin–orbit shift, lined up by the atoms' potentials in each slab's middle, and followed to the interface along any field there. The spin–orbit shifts of Bi₂O₂Te are HSE06's own, on that build. They're how far the whole zone's edges move, against the mean potential, when the coupling is turned on. The spin–orbit shifts of AgScSe₂ are from r²SCAN in VASP.", "check_against_measurements": {"summary": "The valence offsets were compared with published measurements on 103 pairs, whatever face was measured, and the conduction offsets on 40, many of them derived from measured gaps. They were 0.91 and 0.93 eV off (root mean square). Half of the valence offsets were within 0.38 eV, but 19 missed by over 1 eV, and the worst by 3.9 eV. Sorted afterwards, those with a face that is said to be made neutral by a partly filled plane, or with a warning of a field, did no better than predicting no change, and those with a gap of over 6 eV were about 1.2 eV off. The work and the dipole are unchecked. About a fifth of the library was added after this comparison: most of its magnets, ordered alloys and semimetals, every crystal of over 24 atoms, and those with Pr, Nd or a noble gas.", "properties": {"valence offset": {"bar": "missed, with a mean error in a change of 0.92 eV, against a bar of 0.35 and 1.76 for predicting no change", "least_change_taken_as_resolved": "0.95 eV"}, "conduction offset": {"bar": "missed, with a mean error in a change of 0.70 eV, against a bar of 0.35 and 1.42 for predicting no change", "least_change_taken_as_resolved": "0.95 eV"}}}, "known_limit": "Our DFT code often warns that a k-mesh, which is shifted off Γ, lacks the crystal's symmetry. For 107 bulk crystals with that warning, the HSE06 gaps were within 0.1 eV of VASP's. Its effect on the slabs is untested.", "warnings": ["Nothing tests how far the two crystals would react in time, or whether this interface could be grown. Other faces, endings or oxygen contents can give very different values."], "caution": "Some of these results are doubtful; see the notes after them.", "substrate": {"formula": "Bi2O2Te", "space_group": "I4/mmm", "lattice_lengths_A": [3.98, 3.98, 12.696], "face": "(101)", "cells_in_the_ending": 1, "outer_planes_before_relaxing": "Bi, O at 0.4 Å, Te at 1.3 Å, O at 2.3 Å", "on_the_relaxed_bare_face": "each element's outermost atom lies at a depth of 0.0 Å for Bi, 0.2 Å for O and 0.9 Å for Te", "hse06_gap_eV": 0.1, "r2scan_rvv10_gap_without_spin_orbit_coupling_eV": 0.18, "spin_orbit_coupling_included": true, "bare_ionisation_energy_eV": 4.17, "bare_electron_affinity_eV": 4.07}, "film": {"formula": "AgScSe2", "space_group": "P-3m1", "lattice_lengths_A": [3.885, 3.885, 6.591], "face": "(10-10)", "cells_in_the_ending": 1, "outer_planes_before_relaxing": "Se, AgSc at 1.1 Å, Se at 2.2 Å", "on_the_relaxed_bare_face": "each element's outermost atom lies at a depth of 0.0 Å for Se, 1.1 Å for Sc and 1.2 Å for Ag", "note": "The lattice lengths are the unstrained crystal's, and the bare levels the strained film's.", "hse06_gap_eV": 1.35, "r2scan_rvv10_gap_without_spin_orbit_coupling_eV": 0.91, "spin_orbit_coupling_included": true, "bare_ionisation_energy_eV": 5.76, "bare_electron_affinity_eV": 4.41}, "fit": "2 cells of AgScSe₂(10-10) on 2 of Bi₂O₂Te(101), with [1-210] along [010], in 53.0 Å² and 116 atoms; the film is strained by +2.4% and +0.9% in the plane and −1.3% along its normal", "values": {"valence_offset_eV": null, "conduction_offset_eV": null, "work_of_separation_J_per_m2": 0.76, "shortest_distance_across_A": 1.98, "interface_dipole_eV": null, "alignment": null}, "standard_errors": {"valence_offset_eV": null, "conduction_offset_eV": null, "interface_dipole_eV": null}, "definitions": {"valence_offset_eV": "The film's valence edge less the substrate's.", "conduction_offset_eV": "The film's conduction edge less the substrate's.", "work_of_separation_J_per_m2": "The energy to part the interface into two relaxed slabs, with the film still strained.", "shortest_distance_across_A": "The shortest distance between an atom of the substrate and one of the film.", "interface_dipole_eV": "How far joining raises the film's levels against the substrate's, from where a common vacuum level puts them.", "standard_errors": "Rough allowances for tied endings, a field in a slab, charge in r²SCAN's bands or a semimetal's gap on the k-mesh. They aren't statistical, and leave out the method's own error."}, "search": ["the learned potential PET-MAD, with D3's dispersion, relaxed 32 placings, and has a work of separation of 0.82 J/m² for this one", "Bi₂O₂Te ends, before relaxing and in one cell of its face, in Bi, O at 0.4 Å, Te at 1.3 Å, O at 2.3 Å", "AgScSe₂ ends, before relaxing and in one cell of its face, in Se, AgSc at 1.1 Å, Se at 2.2 Å"], "other_endings": [], "bonding": "shortest distance across 1.98 Å (Sc–O, the film's atom first); contacts within 1.17 times their covalent radii and 0.7 Å of both atoms' shortest: Sc–O 3.8 per nm² at 1.98–2.05 Å, Se–Bi 1.9 per nm² at 2.94 Å", "structure": {"cell_A": [[3.98, 0.0, 0.0], [0.0, 13.305, 0.0], [0.0, 0.0, 60.48]], "symbols": "Bi O Te O Bi Bi O Te O Bi Bi O Te O Bi Bi O Te O Bi Bi O Te O Bi Bi O Te O Bi Bi O Te O Bi Bi O Te O Bi Bi O Te O Bi Bi O Te O Bi Bi O Te O Bi Bi O Te O Bi Se Ag Sc Se Se Ag Sc Se Se Ag Sc Se Se Ag Sc Se Se Ag Sc Se Se Ag Sc Se Se Ag Sc Se Se Ag Sc Se Se Ag Sc Se Se Ag Sc Se Se Ag Sc Se Se Ag Sc Se Se Ag Sc Se Se Ag Sc Se", "substrate_atoms": 60, "positions_from_the_learned_potential_A": [[3.97, 1.5, 7.8], [1.99, 2.65, 8.05], [0.0, 5.94, 8.73], [3.98, 2.26, 9.84], [1.99, 3.42, 10.07], [3.98, 0.48, 11.39], [1.99, 1.7, 11.7], [0.0, 4.76, 12.64], [0.0, 1.14, 13.58], [1.99, 2.31, 13.95], [1.99, 6.02, 15.12], [1.99, 0.54, 15.48], [0.0, 3.57, 16.43], [1.99, 6.6, 17.38], [1.99, 1.12, 17.75], [1.99, 4.83, 18.91], [0.0, 6.0, 19.28], [0.0, 2.38, 20.23], [1.99, 5.41, 21.18], [0.0, 6.58, 21.55], [1.99, 3.64, 22.71], [0.0, 4.81, 23.08], [3.89, 1.17, 24.1], [2.08, 4.11, 24.97], [0.07, 5.18, 25.37], [2.31, 2.63, 27.46], [0.18, 3.8, 27.29], [3.65, 13.19, 27.69], [2.53, 3.35, 29.52], [0.26, 5.17, 29.32], [1.98, 8.15, 7.8], [3.98, 9.3, 8.05], [1.99, 12.59, 8.73], [1.99, 8.91, 9.84], [3.98, 10.07, 10.07], [1.99, 7.13, 11.39], [0.0, 8.35, 11.7], [1.99, 11.41, 12.64], [1.99, 7.79, 13.58], [0.0, 8.96, 13.95], [3.98, 12.67, 15.12], [0.0, 7.19, 15.48], [1.99, 10.22, 16.43], [0.0, 13.25, 17.38], [0.0, 7.77, 17.75], [3.98, 11.48, 18.91], [1.99, 12.66, 19.28], [1.99, 9.03, 20.23], [0.0, 12.06, 21.18], [1.99, 13.23, 21.55], [3.98, 10.29, 22.71], [1.99, 11.47, 23.08], [1.86, 7.93, 24.22], [3.85, 10.88, 24.97], [2.03, 12.33, 25.24], [3.91, 9.29, 26.41], [1.83, 10.29, 27.18], [2.3, 6.62, 27.69], [3.53, 10.12, 29.77], [1.75, 11.25, 29.17], [1.05, 4.59, 52.68], [3.05, 6.26, 51.45], [3.04, 3.26, 51.57], [1.05, 1.47, 50.68], [3.04, 4.47, 49.26], [1.05, 6.28, 48.34], [1.05, 2.85, 48.32], [3.04, 1.32, 47.22], [1.05, 4.37, 46.09], [3.04, 6.18, 44.99], [3.04, 2.85, 45.0], [1.05, 1.32, 43.9], [3.04, 4.37, 42.77], [1.05, 6.18, 41.67], [1.05, 2.85, 41.67], [3.04, 1.32, 40.58], [1.05, 4.37, 39.45], [3.04, 6.18, 38.35], [3.04, 2.85, 38.35], [1.05, 1.32, 37.26], [3.04, 4.37, 36.13], [1.09, 6.1, 35.09], [0.96, 2.77, 34.99], [2.91, 1.28, 34.01], [0.78, 4.03, 32.57], [2.8, 5.85, 32.33], [2.73, 2.43, 31.31], [0.81, 0.78, 30.71], [1.05, 11.24, 52.68], [3.05, 12.91, 51.45], [3.04, 9.91, 51.57], [1.05, 8.12, 50.68], [3.04, 11.12, 49.26], [1.05, 12.93, 48.34], [1.05, 9.51, 48.32], [3.04, 7.98, 47.22], [1.05, 11.03, 46.09], [3.04, 12.83, 44.99], [3.04, 9.5, 45.0], [1.05, 7.98, 43.9], [3.04, 11.03, 42.77], [1.05, 12.83, 41.67], [1.05, 9.5, 41.67], [3.04, 7.98, 40.58], [1.05, 11.03, 39.45], [3.04, 12.83, 38.35], [3.04, 9.5, 38.35], [1.05, 7.98, 37.26], [3.04, 11.03, 36.13], [1.0, 12.76, 35.04], [1.13, 9.43, 35.03], [3.15, 7.9, 34.07], [1.3, 10.76, 32.67], [3.24, 12.57, 32.24], [3.36, 9.16, 31.48], [1.3, 7.5, 30.87]], "relaxed_positions_A": [[3.97, 1.5, 7.8], [1.99, 2.65, 8.05], [0.0, 5.94, 8.73], [3.98, 2.26, 9.84], [1.99, 3.42, 10.07], [3.98, 0.48, 11.39], [1.99, 1.7, 11.7], [0.0, 4.76, 12.64], [0.0, 1.14, 13.58], [1.99, 2.31, 13.95], [1.99, 6.02, 15.12], [1.99, 0.54, 15.48], [0.0, 3.57, 16.43], [1.99, 6.6, 17.38], [1.99, 1.12, 17.75], [1.99, 4.83, 18.91], [0.0, 6.0, 19.28], [0.0, 2.38, 20.23], [1.99, 5.41, 21.18], [0.0, 6.58, 21.55], [1.99, 3.64, 22.71], [0.0, 4.81, 23.08], [3.92, 1.15, 24.04], [2.07, 4.1, 24.96], [0.05, 5.14, 25.4], [2.29, 2.65, 27.59], [0.16, 3.78, 27.32], [3.67, 13.21, 27.69], [2.52, 3.41, 29.59], [0.29, 5.21, 29.38], [1.98, 8.15, 7.8], [3.98, 9.3, 8.05], [1.99, 12.59, 8.73], [1.99, 8.91, 9.84], [3.98, 10.07, 10.07], [1.99, 7.13, 11.39], [0.0, 8.35, 11.7], [1.99, 11.41, 12.64], [1.99, 7.79, 13.58], [0.0, 8.96, 13.95], [3.98, 12.67, 15.12], [0.0, 7.19, 15.48], [1.99, 10.22, 16.43], [0.0, 13.25, 17.38], [0.0, 7.77, 17.75], [3.98, 11.48, 18.91], [1.99, 12.66, 19.28], [1.99, 9.03, 20.23], [0.0, 12.06, 21.18], [1.99, 13.23, 21.55], [3.98, 10.29, 22.71], [1.99, 11.47, 23.08], [1.87, 7.93, 24.21], [3.88, 10.9, 24.97], [2.02, 12.32, 25.25], [3.94, 9.3, 26.41], [1.84, 10.31, 27.17], [2.32, 6.62, 27.69], [3.52, 10.16, 29.78], [1.77, 11.29, 29.17], [1.05, 4.63, 52.68], [3.04, 6.3, 51.44], [3.04, 3.3, 51.57], [1.05, 1.51, 50.68], [3.04, 4.51, 49.26], [1.05, 6.32, 48.34], [1.05, 2.9, 48.31], [3.04, 1.36, 47.22], [1.05, 4.42, 46.09], [3.04, 6.22, 44.99], [3.04, 2.89, 44.99], [1.05, 1.36, 43.9], [3.04, 4.42, 42.77], [1.05, 6.22, 41.67], [1.05, 2.89, 41.67], [3.04, 1.36, 40.58], [1.05, 4.42, 39.45], [3.04, 6.22, 38.35], [3.04, 2.89, 38.35], [1.05, 1.36, 37.25], [3.04, 4.42, 36.12], [1.11, 6.13, 35.07], [0.94, 2.81, 35.01], [2.89, 1.3, 34.02], [0.75, 4.07, 32.57], [2.77, 5.89, 32.39], [2.74, 2.44, 31.39], [0.8, 0.83, 30.73], [1.05, 11.28, 52.68], [3.04, 12.95, 51.44], [3.04, 9.95, 51.57], [1.05, 8.16, 50.68], [3.04, 11.16, 49.26], [1.05, 12.98, 48.34], [1.05, 9.55, 48.31], [3.04, 8.02, 47.22], [1.05, 11.07, 46.09], [3.04, 12.87, 44.99], [3.04, 9.54, 44.99], [1.05, 8.02, 43.9], [3.04, 11.07, 42.77], [1.05, 12.87, 41.67], [1.05, 9.54, 41.67], [3.04, 8.02, 40.58], [1.05, 11.07, 39.45], [3.04, 12.87, 38.35], [3.04, 9.54, 38.35], [1.05, 8.02, 37.25], [3.04, 11.07, 36.12], [0.98, 12.79, 35.03], [1.14, 9.47, 35.04], [3.17, 7.94, 34.08], [1.34, 10.78, 32.65], [3.29, 12.59, 32.29], [3.37, 9.2, 31.5], [1.31, 7.53, 30.87]], "largest_force_eV_per_A": 0.028}, "notes_on_the_results": {"warnings": ["Spin–orbit coupling may close or invert Bi₂O₂Te's gap, so its edges may be out by a few tenths of an eV.", "The joined cell has rearranged, moving an atom of O in Bi₂O₂Te by 1.2 Å, and another search could end elsewhere.", "The comparison with measurements had no search of the whole zone, and took every spin–orbit shift from r²SCAN, so it doesn't test how the edges of Bi₂O₂Te are found here."], "why_null": "Values of valence_offset_eV, conduction_offset_eV, interface_dipole_eV and alignment that aren't known to be sound are left out."}, "run_times": ["structure search with the learned potential PET-MAD and D3 (116 atoms): 162 s on 16 vCPUs (Intel Xeon).", "r²SCAN+rVV10 potentials and edges of a bulk crystal in our DFT code, 2 runs (4 to 5 atoms): 3 to 5 s each on 16 vCPUs (AMD EPYC, Intel Xeon).", "HSE06 band edges of a bulk crystal in our DFT code, 2 runs (4 to 5 atoms): 6 to 14 s each on 16 vCPUs (AMD EPYC).", "r²SCAN+rVV10 relaxation of a slab in our DFT code, 3 runs (56 to 116 atoms): 53 to 633 s each on 16 vCPUs (AMD EPYC).", "r²SCAN+rVV10 single point of a slab in our DFT code, 3 runs (56 to 116 atoms): 39 to 298 s each on 16 vCPUs (AMD EPYC).", "HSE06 band edges of Bi₂O₂Te, at listed points and over the zone, in our DFT code (5 atoms): 12 s on 16 vCPUs (AMD EPYC).", "HSE06 band edges of Bi₂O₂Te over the zone, without and with spin–orbit coupling, each started from r²SCAN, in our DFT code (5 atoms): 234 s on 16 vCPUs (Intel Xeon).", "HSE06 band edges of AgScSe₂, at listed points and over the zone, in our DFT code (4 atoms): 13 s on 16 vCPUs (Intel Xeon)."]}